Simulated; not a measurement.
{"formula": "Mg3CdPo4", "space_group": "P-43m", "property": "band gap", "method": {"name": "HSE06, without phonons or spin–orbit coupling, but for the values that name the coupling", "program": "dft", "known_error": "We have no test against measurement on compounds of Po or At, and in our tests on 56 of Tl, Pb or Bi, HSE06 without spin–orbit coupling missed the measured gap by 0.5 eV on average, and was usually too wide."}, "notes": ["The change that spin–orbit coupling makes to the gap is from HSE06 made self-consistent with it.", "The gap with the coupling is the one to compare with measurement.", "In our tests on 16 gaps under 4 eV, HSE06 with the coupling was 0.2 eV narrower than measured on average, and it can be 1 eV narrower in an ionic crystal.", "The remaining notes are on the crystal's structure and ground state.", "Nearly all the compounds of Po from which the hull is built are copies of like elements' compounds, so a missing competing phase is likelier than usual.", "The ground state's two gaps alone don't show whether spin–orbit coupling has inverted the bands."], "structure": {"cell": {"a": 6.646}, "sites": [["Mg", "3c", 0, 0.5, 0.5], ["Cd", "1a", 0, 0, 0], ["Po", "4e", 0.2528, 0.2528, 0.2528]], "relaxed_in": "r²SCAN+rVV10", "starting_structure": "a guess, made by putting other elements into another crystal's structure, with its cell estimated from like compounds, by learned potentials and a fit to DFT's volumes"}, "values": {"band_gap_eV": 1.42, "gap_type": "direct", "valence_top_at": "Γ", "conduction_bottom_at": "Γ", "least_direct_gap_eV": 1.42, "band_gap_with_spin_orbit_eV": 0.61, "least_direct_gap_with_spin_orbit_eV": 0.61}, "ground_state": {"method": "r²SCAN+rVV10", "program": "dft", "energy_above_hull_meV_per_atom": 3, "band_gap_eV": 1.22, "band_gap_with_spin_orbit_eV": 0.51, "magnetic_order": "none"}, "run_times": {"this_property": ["HSE06 single point with band energies (8 atoms, 54 k-points, bands at 1 k-point): 34 s on 16 vCPUs (Intel Xeon).", "HSE06+SOC single point (8 atoms, 54 k-points): 3.8 min on 16 vCPUs (AMD EPYC).", "Together these used 69 vCPU-minutes."]}}